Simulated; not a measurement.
{"reaction": "Ir(CH2CHCH2)(CO)3 + Si2H6 → Ir(CH2CHCH2)(SiH3)2(CO)3", "what": "Oxidative addition in the gas: the metal inserts into the Si–SiH3 bond of Si2H6.", "abbreviations": {"CH2CHCH2": "allyl"}, "about": "One reaction of two uncharged molecules in the gas. The first is a precursor for atomic layer or chemical vapour deposition, a fragment of one or the product of its earlier exchanges, and the other a co-reactant, etchant, by-product or radical that it may meet. Such reactions run where doses overlap, and are only analogues of those on a surface. The reaction was listed by rule, so the same pair may react faster in another way, and its molecules may never have been made. Each is taken as a monomer, though some, such as BH3 and many of Al's, dimerise. Formulas show which atoms are joined, and no multiple bonds.", "method": {"program": "PySCF 2.15.1, in Gaussian basis sets with density fitting. Elements beyond Kr have scalar-relativistic core potentials, and lighter ones no relativity.", "search": "The learned potential OrbMol-v2 searched each molecule's shapes, conformers and spins. It sought the path from random guesses with the bonds half made, and by drawing the free molecules together, and followed each saddle down on both sides. Isomers of one complex are taken to interconvert freely.", "structures": "The lowest few forms of each molecule and the lowest path's saddles were relaxed in ωB97X-D3(BJ), in def2-TZVP with def2-SVP on C and H. So were that path's intermediates, and the reactants' complex and the deepest one where the potential binds them by over 34 kJ/mol, in one whole spin. That functional also gave the harmonic vibrations (by finite differences), the dipoles, the Mayer bond orders and the Hirshfeld charges, whose free atoms are spherical, spin-restricted Hartree–Fock ones.", "energies": "Single points on those structures in def2-TZVPD, with no counterpoise correction. ωB97M-V is the main method, and each molecule has the spin that is lowest in it. Open shells are unrestricted, and so is a singlet saddle, pair's complex or molecule with a partly filled d shell, where ωB97X-D3(BJ) finds that lower. Those states were tested for stability only in that functional, from which the others start. The d⁰ molecules of Cr, Ru and Os were tested too, unless a doubt says otherwise, but are taken as open shells only where all four functionals prefer that by 8 kJ/mol or more, since exact exchange favours it. Other singlet molecules are restricted and untested. r²SCAN has no exact exchange, and usually puts barriers too low. Spin–orbit coupling is left out, but for the levels of free O, OH and halogen atoms, which are from separate first-order PBE0 runs in our DFT code.", "thermal_terms": "Ideal gases at 1 bar, of rigid rotors with unscaled harmonic vibrations, each in one conformer. The entropy of modes under about 100 cm⁻¹ is damped by Grimme's formula. All the methods share these terms.", "rates": "Transition-state theory from the free reactants over each saddle, with Eckart's tunnelling. That is in series with their meeting, as hard spheres 5 Å across, and with the products' parting, by detailed balance with such a meeting (or for a single product, with its falling apart at kT/h). They're forward rates, in the limit of high pressure, with any complex in a steady state. An error of 10 kJ/mol changes one eightfold at 300 °C. The shared entropies' error can be tenfold too, and isn't in the spread."}, "known_errors": ["Against measurements on small molecules, ωB97M-V missed three of our five marks. Its reaction enthalpies are off by 7 kJ/mol on average (8%) in 27 cases with no transition metal, which passed, and by 20 (24%) in 14 with one, which missed. Its 16 rates of abstraction are off threefold on average, which passed. Its 12 other rates are off twentyfold, and their changes between like cases by 106%, which missed. The worst are its only two of transition metals: Ti(NMe2)4 with NH3 is ten million times too slow, for no known reason, and Fe(CO)4 with H2, which changes spin, 20,000 times too fast. Its 20 activation energies are off by 7 kJ/mol (42%), which missed. In that order CCSD(T), which lacks that Ti case, is off by 6%, 16%, elevenfold, eightfold and 21%. Four more cases have no calculated rate. Nearly all the rates are of silanes and germanes, and none is of Mo, W, Ru, Rh or Ir, nor of an exchange between centres, a silylation, an addition to an oxo or a transfer of O.", "In 47 random cases with a rate, most of them small, a separate search from other random starts gave one over ten times higher in 1 (2%), by 300,000 times, and over ten times lower in 2.", "DFT refines only the potential's lowest saddle for a stage, unless that fails. "], "molecules": {"Ir(CH2CHCH2)(CO)3": {"spin": "singlet", "charges_e": ["Ir +0.07"], "dipole_D": 1.85, "symmetry_number": 1}, "Si2H6": {"spin": "singlet", "reacting_bonds": ["Si–Si 2.33 Å, order 0.95"], "charges_e": ["Si +0.20"], "dipole_D": 0.0, "symmetry_number": 6}, "Ir(CH2CHCH2)(SiH3)2(CO)3": {"spin": "singlet", "reacting_bonds": ["Ir–Si 2.41 Å, order 0.70", "Ir–Si 2.42 Å, order 0.70"], "charges_e": ["Ir +0.02"], "dipole_D": 2.42, "symmetry_number": 1}}, "the_parted_bond_in_the_product": "Si–Si 3.10 Å, order 0.18", "reaction_enthalpy_at_298_K_kJ_mol": {"ωB97M-V": -91.1, "PW6B95-D3(BJ)": -70.8, "PBE0-D3(BJ)": -73.6, "r²SCAN-D4": -63.9, "range": "27.2 kJ/mol, 36% of their mean size", "signs": "agree"}, "of_which_zero_point_kJ_mol": 8.1, "reaction_entropy_at_298_K_J_mol_K": -155.5, "ωB97M-V_reaction_free_energy_at_1_bar_kJ_mol": {"100 °C": -32.4, "200 °C": -16.1, "300 °C": 0.1, "400 °C": 16.3}, "paths": [{"whole_spin": "singlet", "tries": 216, "path": "The lowest found. A lower one may exist.", "stages": [{"imaginary_mode_cm-1": "191i", "enthalpy_over_the_free_reactants_at_298_K_kJ_mol": {"ωB97M-V": 66.9, "PW6B95-D3(BJ)": 55.0, "PBE0-D3(BJ)": 59.5, "r²SCAN-D4": 60.8, "range": "11.9 kJ/mol, 20% of their mean size", "signs": "agree"}, "of_which_zero_point_kJ_mol": 4.3, "entropy_at_298_K_J_mol_K": -164.0, "parting": ["Si–Si 2.38 Å, order 0.90"], "forming": ["Ir–Si 2.87 Å, order 0.18", "Ir–Si 2.94 Å, order 0.15"], "charge_on_the_first_reactants_atoms_e": 0.08, "structure_Å": "Ir 0.00 0.00 0.00; C -1.84 1.11 -0.17; H -1.61 2.17 -0.32; H -2.42 0.77 -1.04; C -2.65 0.93 1.08; H -2.28 1.44 1.98; C -3.75 0.18 1.19; H -4.28 0.08 2.15; H -4.17 -0.35 0.33; C 0.51 1.33 1.29; O 0.83 2.21 1.95; C 1.64 -1.02 0.15; O 2.60 -1.63 0.23; C -0.12 -0.19 -1.90; O -0.16 -0.18 -3.04; Si -1.11 -1.93 1.81; H -0.65 -0.74 2.56; H -2.44 -2.27 2.36; H -0.14 -3.02 2.12; Si -1.56 -2.45 -0.47; H -2.31 -3.67 -0.06; H -0.43 -2.95 -1.28; H -2.50 -1.65 -1.28"}]}], "rates": {"°C": [100, 200, 300, 400], "log10_rate_constant_cm3_per_molecule_and_s": {"ωB97M-V": [-24.4, -22.3, -20.9, -19.9], "PW6B95-D3(BJ)": [-22.8, -21.0, -19.9, -19.0], "PBE0-D3(BJ)": [-23.4, -21.5, -20.3, -19.4], "r²SCAN-D4": [-23.6, -21.7, -20.4, -19.5], "range": [1.6, 1.3, 1.0, 0.9]}, "ωB97M-V_log10_chance_per_collision": [-14.9, -12.9, -11.5, -10.6], "ωB97M-V_limited_at_300_°C_by": "a saddle", "ωB97M-V_tunnelling_factor_at_the_highest_saddle": [1.0, 1.0, 1.0, 1.0]}, "doubts": ["A single product has to lose its energy in collisions, so at a reactor's low pressure the rate can be far lower, or the product may fall apart in another way.", "Some of these results are doubtful; see the notes after them."], "notes_on_the_results": {"doubts": ["On the potential the singlet saddle's descent towards the reactants stops in a strained form, about 35 kJ/mol over them. The way between the two wasn't sought, so the barrier may be higher."]}, "run_times": ["search over shapes, conformers and spins, with the learned potential OrbMol-v2, 3 runs (8 to 23 atoms): 16 to 188 s each on 4 vCPUs (AMD EPYC, Intel Xeon).", "ωB97X-D3(BJ) relaxations and vibrations, and single points in four functionals, in PySCF (15 atoms): 1,408 s on 8 vCPUs (AMD EPYC).", "ωB97X-D3(BJ) relaxations and vibrations, and single points in four functionals, in PySCF (8 atoms): 60 s on 4 vCPUs (AMD EPYC).", "ωB97X-D3(BJ) relaxations and vibrations, and single points in four functionals, in PySCF (23 atoms): 7,712 s on 16 vCPUs (Intel Xeon).", "search for a reaction's path, with the learned potential OrbMol-v2, 2 runs (23 atoms): 1,088 to 1,387 s each on 16 vCPUs (AMD EPYC).", "ωB97X-D3(BJ) saddle search and vibrations, and single points in four functionals, in PySCF (23 atoms): 2,735 s on 16 vCPUs (AMD EPYC)."]}